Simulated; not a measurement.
{"reaction": "WBr5 + SiH2Cl2 → WHBr4 + SiHBrCl2", "what": "Exchange of ligands in the gas: Br on W changes places with H on the Si of SiH2Cl2.", "about": "One reaction of two uncharged molecules in the gas. The first is a precursor for atomic layer or chemical vapour deposition, a fragment of one or the product of its earlier exchanges, and the other a co-reactant, etchant, by-product or radical that it may meet. Such reactions run where doses overlap, and are only analogues of those on a surface. The reaction was listed by rule, so the same pair may react faster in another way, and its molecules may never have been made. Each is taken as a monomer, though some, such as BH3 and many of Al's, dimerise. Formulas show which atoms are joined, and no multiple bonds.", "method": {"program": "PySCF 2.15.1, in Gaussian basis sets with density fitting. Elements beyond Kr have scalar-relativistic core potentials, and lighter ones no relativity.", "search": "The learned potential OrbMol-v2 searched each molecule's shapes, conformers and spins. It sought the path from random guesses with the bonds half made, and by drawing the free molecules together, and followed each saddle down on both sides. Isomers of one complex are taken to interconvert freely.", "structures": "The lowest few forms of each molecule and the lowest path's saddles were relaxed in ωB97X-D3(BJ), in def2-TZVP with def2-SVP on C and H. So were that path's intermediates, and the reactants' complex and the deepest one where the potential binds them by over 34 kJ/mol, in one whole spin. That functional also gave the harmonic vibrations (by finite differences), the dipoles, the Mayer bond orders and the Hirshfeld charges, whose free atoms are spherical, spin-restricted Hartree–Fock ones.", "energies": "Single points on those structures in def2-TZVPD, with no counterpoise correction. ωB97M-V is the main method, and each molecule has the spin that is lowest in it. Open shells are unrestricted, and so is a singlet saddle, pair's complex or molecule with a partly filled d shell, where ωB97X-D3(BJ) finds that lower. Those states were tested for stability only in that functional, from which the others start. The d⁰ molecules of Cr, Ru and Os were tested too, unless a doubt says otherwise, but are taken as open shells only where all four functionals prefer that by 8 kJ/mol or more, since exact exchange favours it. Other singlet molecules are restricted and untested. r²SCAN has no exact exchange, and usually puts barriers too low. Spin–orbit coupling is left out, but for the levels of free O, OH and halogen atoms, which are from separate first-order PBE0 runs in our DFT code.", "CCSD(T)": "On restricted Hartree–Fock orbitals with a frozen core, in def2-TZVPP, plus MP2's change on going to def2-QZVPP. It isn't extrapolated to a complete basis. Transition metals' outer s and p shells, and the d shells of Ga to Br and In to I, are correlated in these valence bases with no counterpoise correction, which overbinds their saddles and complexes (by up to 26 kJ/mol, or 39%, in a few tests in MP2).", "thermal_terms": "Ideal gases at 1 bar, of rigid rotors with unscaled harmonic vibrations, each in one conformer. The entropy of modes under about 100 cm⁻¹ is damped by Grimme's formula. All the methods share these terms.", "rates": "Transition-state theory from the free reactants over each saddle, with Eckart's tunnelling. That is in series with their meeting, as hard spheres 5 Å across, and with the products' parting, by detailed balance with such a meeting (or for a single product, with its falling apart at kT/h). They're forward rates, in the limit of high pressure, with any complex in a steady state. An error of 10 kJ/mol changes one eightfold at 300 °C. The shared entropies' error can be tenfold too, and isn't in the spread."}, "known_errors": ["Against measurements on small molecules, ωB97M-V missed three of our five marks. Its reaction enthalpies are off by 7 kJ/mol on average (8%) in 27 cases with no transition metal, which passed, and by 20 (24%) in 14 with one, which missed. Its 16 rates of abstraction are off threefold on average, which passed. Its 12 other rates are off twentyfold, and their changes between like cases by 106%, which missed. The worst are its only two of transition metals: Ti(NMe2)4 with NH3 is ten million times too slow, for no known reason, and Fe(CO)4 with H2, which changes spin, 20,000 times too fast. Its 20 activation energies are off by 7 kJ/mol (42%), which missed. In that order CCSD(T), which lacks that Ti case, is off by 6%, 16%, elevenfold, eightfold and 21%. Four more cases have no calculated rate. Nearly all the rates are of silanes and germanes, and none is of Mo, W, Ru, Rh or Ir, nor of an exchange between centres, a silylation, an addition to an oxo or a transfer of O.", "In 47 random cases with a rate, most of them small, a separate search from other random starts gave one over ten times higher in 1 (2%), by 300,000 times, and over ten times lower in 2.", "DFT refines only the potential's lowest saddle for a stage, unless that fails. "], "molecules": {"WBr5": {"spin": "doublet", "reacting_bonds": ["W–Br 2.39 Å, order 1.20"], "charges_e": ["W +0.39"], "dipole_D": 1.19, "symmetry_number": 2}, "SiH2Cl2": {"spin": "singlet", "reacting_bonds": ["Si–H 1.47 Å, order 0.94"], "charges_e": ["Si +0.35"], "dipole_D": 1.23, "symmetry_number": 2}, "WHBr4": {"spin": "doublet", "reacting_bonds": ["W–H 1.67 Å, order 0.91"], "charges_e": ["W +0.38"], "dipole_D": 0.37, "symmetry_number": 2}, "SiHBrCl2": {"spin": "singlet", "reacting_bonds": ["Si–Br 2.19 Å, order 1.21"], "charges_e": ["Si +0.33"], "dipole_D": 0.79, "symmetry_number": 1}}, "reaction_enthalpy_at_298_K_kJ_mol": {"ωB97M-V": -18.1, "PW6B95-D3(BJ)": -4.5, "PBE0-D3(BJ)": -11.0, "r²SCAN-D4": -8.1, "CCSD(T)": -6.6, "range": "13.6 kJ/mol, 141% of their mean size", "signs": "agree"}, "of_which_zero_point_kJ_mol": 0.8, "reaction_entropy_at_298_K_J_mol_K": 15.2, "ωB97M-V_reaction_free_energy_at_1_bar_kJ_mol": {"100 °C": -23.6, "200 °C": -25.0, "300 °C": -26.2, "400 °C": -27.5}, "paths": [{"whole_spin": "doublet", "tries": 192, "path": "The lowest found. A lower one may exist.", "stages": [{"saddle_between": "the reactants' complex and the products' complex, by descents in DFT", "imaginary_mode_cm-1": "95i", "enthalpy_over_the_free_reactants_at_298_K_kJ_mol": {"ωB97M-V": 50.4, "PW6B95-D3(BJ)": 41.6, "PBE0-D3(BJ)": 39.6, "r²SCAN-D4": 52.4, "range": "12.8 kJ/mol, 28% of their mean size", "signs": "agree"}, "of_which_zero_point_kJ_mol": 3.3, "entropy_at_298_K_J_mol_K": -188.5, "parting": ["W–Br 2.67 Å, order 0.52", "Si–H 1.73 Å, order 0.36"], "forming": ["W–H 1.76 Å, order 0.53", "Si–Br 2.39 Å, order 0.80"], "other_bonds_between_the_two": ["W–Si 3.22 Å, order 0.15"], "charge_on_the_first_reactants_atoms_e": 0.04, "spin_on_them": 1.0, "structure_Å": "W 0.00 0.00 0.00; Br -0.26 -0.26 -2.36; Br 2.15 -1.13 -0.13; Br 0.61 2.28 0.27; Br -2.40 0.07 0.26; Br 0.31 -0.03 2.65; Cl 0.32 -3.90 0.91; Si -0.06 -2.35 2.21; H -0.42 -1.56 0.70; H 0.86 -2.71 3.30; Cl -2.00 -2.51 2.77"}]}], "rates": {"°C": [100, 200, 300, 400], "log10_rate_constant_cm3_per_molecule_and_s": {"ωB97M-V": [-23.4, -21.8, -20.8, -20.0], "PW6B95-D3(BJ)": [-22.2, -20.9, -20.0, -19.3], "PBE0-D3(BJ)": [-21.9, -20.6, -19.8, -19.2], "r²SCAN-D4": [-23.7, -22.1, -21.0, -20.2], "range": [1.8, 1.5, 1.2, 1.0]}, "ωB97M-V_log10_chance_per_collision": [-13.8, -12.3, -11.2, -10.5], "ωB97M-V_limited_at_300_°C_by": "a saddle", "ωB97M-V_tunnelling_factor_at_the_highest_saddle": [1.0, 1.0, 1.0, 1.0]}, "doubts": ["An open 5d shell has strong spin–orbit coupling, which is left out, and can move these energies by tens of kJ/mol."], "run_times": ["search over shapes, conformers and spins, with the learned potential OrbMol-v2, 4 runs (5 to 6 atoms): 13 to 16 s each on 4 vCPUs (AMD EPYC, Intel Xeon).", "ωB97X-D3(BJ) relaxations and vibrations, and single points in four functionals, in PySCF, 2 runs (6 atoms): 2,672 to 6,955 s each on 16 vCPUs (AMD EPYC, Intel Xeon).", "ωB97X-D3(BJ) relaxations and vibrations, and single points in four functionals, in PySCF (5 atoms): 66 s on 4 vCPUs (AMD EPYC).", "ωB97X-D3(BJ) relaxations and vibrations, and single points in four functionals, in PySCF (5 atoms): 123 s on 8 vCPUs (AMD EPYC).", "search for a reaction's path, with the learned potential OrbMol-v2, 2 runs (11 atoms): 204 to 467 s each on 16 vCPUs (AMD EPYC).", "ωB97X-D3(BJ) saddle search and vibrations, and single points in four functionals, in PySCF (11 atoms): 16,879 s on 16 vCPUs (AMD EPYC).", "CCSD(T) in a triple-zeta basis, and MP2 in that and a quadruple-zeta one, in PySCF, 2 runs (6 atoms): 5,415 to 10,660 s each on 32 vCPUs (AMD EPYC, Intel Xeon).", "CCSD(T) in a triple-zeta basis, and MP2 in that and a quadruple-zeta one, in PySCF (5 atoms): 63 s on 4 vCPUs (AMD EPYC).", "CCSD(T) in a triple-zeta basis, and MP2 in that and a quadruple-zeta one, in PySCF (5 atoms): 159 s on 8 vCPUs (Intel Xeon)."]}